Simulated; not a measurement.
{"formula": "CsCuCm2S4", "space_group": "Cmcm", "property": "altermagnetism and spin splitting", "method": {"name": "r²SCAN+rVV10", "program": "dft", "known_error": "Its classing of a given order agreed with a second analysis for all 137 antiferromagnets in our tests, so it is as sure as the calculated order and structure."}, "notes": ["The values leave out spin–orbit coupling.", "The remaining notes are on the crystal's structure and ground state.", "Nearly all the compounds of Cm from which the hull is built are copies of like elements' compounds, so a missing competing phase is likelier than usual.", "The gap in r²SCAN+rVV10 is typically 20 to 30% too narrow, by our tests.", "r²SCAN+rVV10 can choose the wrong magnetic order, or give one to a crystal that really has none."], "structure": {"cell": {"a": 4.04, "b": 14.187, "c": 13.916}, "sites": [["Cs", "4c", 0, 0.1038, 0.25], ["Cu", "4c", 0, 0.831, 0.25], ["Cm", "8f", 0, 0.366, 0.0599], ["S", "4a", 0, 0, 0], ["S", "4c", 0, 0.4158, 0.25], ["S", "8f", 0, 0.2573, 0.6087]], "relaxed_in": "r²SCAN+rVV10", "starting_structure": "a guess, made by putting other elements into another crystal's structure, with its cell estimated from like compounds, by learned potentials and a fit to DFT's volumes"}, "values": {"is_altermagnet": false, "largest_spin_moment_within_a_sphere_μB": 6.65, "best_other_order_less_best_altermagnet_meV_per_magnetic_atom": -13}, "ground_state": {"method": "r²SCAN+rVV10", "program": "dft", "energy_above_hull_meV_per_atom": 0, "magnetic_order": "antiferromagnetic"}, "notes_on_the_results": {"notes": ["In the calculated order, spins are parallel out to 4.04 Å, and opposed in all of the Cm–Cm pairs at 4.15 Å and in all at 4.21 Å. The real crystal's pattern can be another.", "It isn't an altermagnet, since an inversion takes one spin's atoms to the other's, which makes the two spins' bands the same at every k-point. Of the orders that were searched, the best altermagnet lies 13 meV per Cm higher. That compares the best order of each sort on the structure and k-points of the search's rougher runs, and so leaves out what each gains by relaxing."]}}